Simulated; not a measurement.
{"subject": "Diffusion of N along the coincidence interface of Ru(0001) with β-Si3N4(0001)", "series": ["Solutes and the host's own atoms diffusing along the coincidence interface of Ru(0001) with β-Si3N4(0001), in which the moving element changes", "Diffusion of N along interfaces of Ru (hcp), in which the liner or cap changes"], "method": "Plane-wave PAW r²SCAN, at a cutoff of 510 eV, with no spin–orbit coupling, zero-point energy, tunnelling or entropy. The periodic cell has 318 sites and one defect, 13.5 Å from its images. Its size is fixed, as are the atoms at its second interface, 12.5 Å away. The perfect crystal's cell has 96 sites, and meshes that are about as dense. A learned potential proposed the defect's forms and the hops between them, some of several atoms at once, from 4.5 Å into the Ru, where heights are negative, to 1.0 Å beyond the interface. The guest wasn't tried on the sites of the Si3N4 or inside that, where it may lie lower. An optimiser of ours then relaxed on r²SCAN's forces the forms that might be lowest, and the forms and saddles of the lowest routes, aiming at 0.03 eV/Å, on 2 k-points and with a Gaussian smearing of 0.25 eV. Those runs had no spin. Hops in which atoms pass from site to site in a ring round the cell were left out. Each relaxed hop was traced from end to end, in steps that move no atom by more than about 1 Å, so a short one may have no points but its ends and its top. No frequencies were calculated. Each energy is a single point on 16 k-points, with a search for lower electronic states, extrapolated from a smearing of 0.15 eV. There the program solves a few k-points and interpolates to the rest, and the search's trials take a coarser mesh. The other methods are such single points on r²SCAN's deciding structures, on 16 k-points, scaled to their own volume of Ru: PBEsol (480 eV, lengths × 0.9954) and RPBE (480 eV, lengths × 1.0116). Lengths, charges and moments are r²SCAN's. A route is a chain of hops that carries N on without end, at least partly along the named direction, and its migration barrier is its highest point over that defect's lowest form. Each activation energy counts from the lowest state in its own cell, so where the interface binds the mover it can have a higher one than the crystal and still carry more. An activation energy adds the cost of forming that defect from the lowest state of N in the same cell, with the host's atoms taken from or given to the perfect crystal. N was made to travel only as an interstitial.", "known_errors": "In random cases without a gap, a second search, twice as hard and on another potential, changed the easiest direction's value by 0.03 eV on average (2% of the mean value), and by over 0.1 eV in 4 of 32, and the other direction's by 0.02 eV on average (1% of the mean value), and by over 0.1 eV in 3 of 32. In tests, mostly of metals' grain boundaries, a new search in a cell of about twice the area changed the easiest direction's value by 0.15 eV on average (8% of the mean value), and by over 0.1 eV in 7 of 12, and the other direction's by 0.13 eV on average (6% of the mean value), and by over 0.1 eV in 3 of 11. One ordered boundary or interface at 0 K isn't a real one, which is more disordered and has many routes.", "lab_check": "This sort missed its lab check, of activation energies along wires' interfaces. Differences between liners or caps were off by 0.39 eV, or 128% of their measured size. Real liners and caps are often amorphous, and ours are crystals.", "clean_interface": {"method": "r²SCAN", "surface_cells_of_wire_and_partner": [25, 3], "angle_between_their_shortest_lattice_vectors_deg": 30.0, "wire_strain_percent": 0, "partner_principal_strains_percent": [2.6, 2.6], "wire_thickness_A": 12.5, "partner_thickness_A": 12.0, "wire_atoms_in_a_full_layer": 25, "wire_atoms_added_at_the_interface": 0, "wires_outer_layers": [{"atoms": 25, "spacing_from_the_partners_first_layer_A": 2.01}], "pairs_across_the_interface": {"Ru-N": {"shortest_A": 2.09, "within_2.6_A": {"pairs_per_nm2": 11.4, "mean_A": 2.26}}, "Ru-Si": {"shortest_A": 2.3, "within_3.08_A": {"pairs_per_nm2": 17.1, "mean_A": 2.69}}}, "work_of_separation_J_m2": 2.63, "work_of_parting_one_layer_within_the_wire_J_m2": 5.14, "found_by": "learned potentials' searches over translations and the number of the wire's atoms, with the lowest forms relaxed in r²SCAN. The orientation and termination were chosen, and the interface was kept sharp."}, "in_the_perfect_crystal": [{"defect": "N on a site", "searched": {"PET-MAD": {"starts": 7, "forms": 3}, "r²SCAN": {"forms": 1}}, "forms": [{"form": "A", "N": {"neighbours_A": {"Ru": [1.98, 1.98, 1.98, 1.98, 2.05]}, "next_atom_beyond_those_A": 3.24, "Voronoi_volume_A3": 11.2, "from_the_nearest_Ru_site_A": 1.76, "Bader_charge_e": -1.04}, "over_the_lowest_form_eV": {"r²SCAN": 0.0}}], "lowest_form_over_the_lowest_state_of_N_here_eV": {"r²SCAN": 1.59, "PBEsol": 1.79, "RPBE": 1.47}}, {"defect": "N as an interstitial", "searched": {"PET-MAD": {"starts": 23, "forms": 2, "paths": 15}, "r²SCAN": {"forms": 2, "paths": 2, "further_tops_looked_at": 1}}, "forms": [{"form": "A", "N": {"neighbours_A": {"Ru": [2.01, 2.01, 2.01, 2.01, 2.01, 2.01]}, "next_atom_beyond_those_A": 3.35, "Voronoi_volume_A3": 8.1, "Bader_charge_e": -1.13}, "over_the_lowest_form_eV": {"r²SCAN": 0.0}}], "lowest_form_over_the_lowest_state_of_N_here_eV": {"r²SCAN": 0.0, "PBEsol": 0.0, "RPBE": 0.0}, "main_hops": [{"hop": 1, "between_forms": ["A", "A"], "atoms_that_move_A": [["N", 2.13]], "N_at_the_top": {"neighbours_A": {"Ru": [1.81, 1.82, 1.82]}, "next_atom_beyond_those_A": 2.66, "Voronoi_volume_A3": 9.3, "Bader_charge_e": -0.94}, "top_over_its_two_ends_eV": {"r²SCAN": [1.01, 1.01]}, "top_over_the_lowest_form_eV": {"r²SCAN": 1.01}}], "lowest_route_in_any_direction": {"hops_in_a_repeat": 2, "repeat_A": 4.26, "highest_hop": 1, "migration_barrier_eV": {"r²SCAN": 1.01, "PBEsol": 1.06, "RPBE": 0.88}}}], "at_the_interface": [{"defect": "N on a site", "searched": {"PET-MAD": {"starts": 34, "forms": 18}, "r²SCAN": {"forms": 1}}, "forms": [{"form": "A", "N": {"height_A": -0.22, "neighbours_A": {"Si": [1.75], "Ru": [1.93, 2.0]}, "next_atom_beyond_those_A": 2.62, "Voronoi_volume_A3": 12.6, "from_the_nearest_Ru_site_A": 1.32, "Bader_charge_e": -1.44}, "over_the_lowest_form_eV": {"r²SCAN": 0.0}}], "lowest_form_over_the_lowest_state_of_N_here_eV": {"r²SCAN": 1.44, "PBEsol": 1.22, "RPBE": 1.34}}, {"defect": "N as an interstitial", "searched": {"PET-MAD": {"starts": 188, "forms": 91, "paths": 811}, "r²SCAN": {"forms": 15, "paths": 13, "further_tops_looked_at": 16}}, "forms": [{"form": "A", "N": {"height_A": -0.18, "neighbours_A": {"Si": [1.71], "Ru": [1.91, 1.95, 2.0]}, "next_atom_beyond_those_A": 2.65, "Voronoi_volume_A3": 10.1, "Bader_charge_e": -1.47}, "over_the_lowest_form_eV": {"r²SCAN": 0.0}}, {"form": "B", "N": {"height_A": -2.09, "neighbours_A": {"Ru": [1.89, 1.93, 1.93, 1.93]}, "next_atom_beyond_those_A": 2.81, "Voronoi_volume_A3": 9.8, "Bader_charge_e": -0.95}, "atoms_between_sites": ["N", "Ru"], "host_atoms_well_off_their_sites": 1, "over_the_lowest_form_eV": {"r²SCAN": 1.47}}, {"form": "C", "N": {"height_A": 0.08, "neighbours_A": {"Si": [1.87], "Ru": [1.91, 1.96, 2.1]}, "next_atom_beyond_those_A": 2.57, "Voronoi_volume_A3": 9.8, "Bader_charge_e": -1.39}, "over_the_lowest_form_eV": {"r²SCAN": 1.55}}, {"form": "D", "N": {"height_A": -2.03, "neighbours_A": {"Ru": [1.87, 1.93, 1.93, 1.93]}, "next_atom_beyond_those_A": 2.84, "Voronoi_volume_A3": 9.7, "Bader_charge_e": -0.94, "moment_muB": 0.01}, "atoms_between_sites": ["N", "Ru"], "host_atoms_well_off_their_sites": 1, "over_the_lowest_form_eV": {"r²SCAN": 1.64}}, {"form": "E", "N": {"height_A": -1.56, "neighbours_A": {"Ru": [1.86, 1.97, 2.03, 2.05, 2.08]}, "next_atom_beyond_those_A": 2.57, "Voronoi_volume_A3": 9.0, "Bader_charge_e": -1.05}, "over_the_lowest_form_eV": {"r²SCAN": 1.78}}, {"form": "F", "N": {"height_A": -0.98, "neighbours_A": {"Ru": [1.86, 1.93, 1.94, 2.03]}, "next_atom_beyond_those_A": 2.75, "Voronoi_volume_A3": 10.6, "Bader_charge_e": -0.98}, "atoms_between_sites": ["N", "Ru"], "host_atoms_well_off_their_sites": 1, "over_the_lowest_form_eV": {"r²SCAN": 2.08}}, {"form": "G", "N": {"height_A": -1.68, "neighbours_A": {"Ru": [1.88, 1.96, 2.01, 2.07, 2.07]}, "next_atom_beyond_those_A": 2.64, "Voronoi_volume_A3": 9.2, "Bader_charge_e": -1.01}, "atoms_between_sites": ["N", "Ru"], "host_atoms_well_off_their_sites": 1, "over_the_lowest_form_eV": {"r²SCAN": 2.2}}], "lowest_form_over_the_lowest_state_of_N_here_eV": {"r²SCAN": 0.0, "PBEsol": 0.0, "RPBE": 0.0}, "main_hops": [{"hop": 1, "between_forms": ["B", "G"], "atoms_that_move_A": [["N", 1.1]], "N_at_the_top": {"height_A": -1.83, "neighbours_A": {"Ru": [1.87, 1.92, 1.94, 2.13]}, "next_atom_beyond_those_A": 2.52, "Voronoi_volume_A3": 9.5, "Bader_charge_e": -0.98}, "top_over_its_two_ends_eV": {"r²SCAN": [0.81, 0.08]}, "top_over_the_lowest_form_eV": {"r²SCAN": 2.28}}, {"hop": 2, "between_forms": ["B", "E"], "atoms_that_move_A": [["N", 1.84]], "N_at_the_top": {"height_A": -1.73, "neighbours_A": {"Ru": [1.85, 1.96, 1.97, 2.04, 2.27]}, "next_atom_beyond_those_A": 2.73, "Voronoi_volume_A3": 9.4, "Bader_charge_e": -1.0}, "top_over_its_two_ends_eV": {"r²SCAN": [0.86, 0.55]}, "top_over_the_lowest_form_eV": {"r²SCAN": 2.33}}, {"hop": 3, "between_forms": ["F", "C"], "atoms_that_move_A": [["N", 1.39], ["Ru", 1.08]], "N_at_the_top": {"height_A": -0.61, "neighbours_A": {"Ru": [1.83, 1.85, 1.85]}, "next_atom_beyond_those_A": 2.42, "Voronoi_volume_A3": 10.7, "Bader_charge_e": -0.93}, "top_over_its_two_ends_eV": {"r²SCAN": [0.32, 0.84]}, "top_over_the_lowest_form_eV": {"r²SCAN": 2.39}}, {"hop": 4, "between_forms": ["F", "D"], "atoms_that_move_A": [["N", 1.52]], "N_at_the_top": {"height_A": -1.3, "neighbours_A": {"Ru": [1.89, 2.0, 2.01, 2.09, 2.39, 2.42]}, "next_atom_beyond_those_A": 2.86, "Voronoi_volume_A3": 9.8, "Bader_charge_e": -1.01}, "top_over_its_two_ends_eV": {"r²SCAN": [0.5, 0.93]}, "top_over_the_lowest_form_eV": {"r²SCAN": 2.57}}], "lowest_route_along_[2-1-10]": {"hops_in_a_repeat": 20, "repeat_A": {"[2-1-10]": 6.76, "[01-10]": 11.71}, "highest_hop": 4, "migration_barrier_eV": {"r²SCAN": 2.57, "PBEsol": 2.19, "RPBE": 2.41}}, "lowest_route_along_[01-10]": {"hops_in_a_repeat": 20, "repeat_A": {"[2-1-10]": 6.76, "[01-10]": 11.71}, "highest_hop": 4, "migration_barrier_eV": {"r²SCAN": 2.57, "PBEsol": 2.19, "RPBE": 2.41}}}], "result": {"in the perfect crystal": {"carried_in_r²SCAN_by": "N as an interstitial", "activation_energy_eV": {"r²SCAN": 1.01, "PBEsol": 1.06, "RPBE": 0.88}}, "along [2-1-10]": {"carried_in_r²SCAN_by": "N as an interstitial", "activation_energy_eV": {"r²SCAN": 2.57, "PBEsol": 2.19, "RPBE": 2.41}}, "along [01-10]": {"carried_in_r²SCAN_by": "N as an interstitial", "activation_energy_eV": {"r²SCAN": 2.57, "PBEsol": 2.19, "RPBE": 2.41}}, "segregation_energy_eV_negative_if_bound": {"r²SCAN": -2.44, "PBEsol": -2.04, "RPBE": -2.19}, "easiest_top_over_the_lowest_state_in_the_perfect_crystal_eV": {"r²SCAN": 0.13, "PBEsol": 0.15, "RPBE": 0.21}, "easiest_direction_less_the_perfect_crystal_eV": {"r²SCAN": 1.57, "PBEsol": 1.13, "RPBE": 1.53}, "agreement": "The methods agree on the sign. In r²SCAN, PBEsol and RPBE the activation energy is higher along the interface. They span 0.44 eV, or 28% of the largest.", "with_the_segregation_energy_counted": {"about": "That difference plus the segregation energy is the change in the activation energy of the flux of N, while it's dilute and in equilibrium with the perfect crystal. A strongly bound one soon fills its sites, and then gains less.", "easiest_direction_less_the_perfect_crystal_eV": {"r²SCAN": -0.87, "PBEsol": -0.91, "RPBE": -0.66}, "agreement": "The methods agree on the sign. In r²SCAN, PBEsol and RPBE that flux has a lower activation energy along the interface. They span 0.25 eV, or 27% of the largest."}, "log10_rates": {"about": "The common logarithm of (kT/h) exp(−E/kT), per second, with that activation energy as E. The prefactor is assumed, and entropies and correlation are left out, so it may be off by a few powers of ten.", "at_100_C": {"easiest direction": {"r²SCAN": -21.8, "PBEsol": -16.7, "RPBE": -19.7, "spread": 5.1}, "perfect crystal": {"r²SCAN": -0.8, "PBEsol": -1.4, "RPBE": 1.0, "spread": 2.4}}, "at_400_C": {"easiest direction": {"r²SCAN": -6.1, "PBEsol": -3.2, "RPBE": -4.9, "spread": 2.9}, "perfect crystal": {"r²SCAN": 5.6, "PBEsol": 5.2, "RPBE": 6.6, "spread": 1.4}}}}, "structures": {"of": "N as an interstitial, at the interface, relaxed in r²SCAN", "cell_A": [[13.5215, 0.0, 0.0], [-6.7608, 11.71, 0.0], [0.0, 0.0, 24.551]], "interface_at_z_A": 12.28, "symbols": "Ru Ru Ru Ru Ru Ru Ru Ru Ru Ru Ru Ru Ru Ru Ru Ru Ru Ru Ru Ru Ru Ru Ru Ru Ru Si Si Si N N N N Si Si Si N N N N Si Si Si N N N N Si Si Si N N N N Si Si Si N N N N Si Si Si N N N N Ru Ru Ru Ru Ru Ru Ru Ru Ru Ru Ru Ru Ru Ru Ru Ru Ru Ru Ru Ru Ru Ru Ru Ru Ru Ru Ru Ru Ru Ru Ru Ru Ru Ru Ru Ru Ru Ru Ru Ru Ru Ru Ru Ru Ru Ru Ru Ru Ru Ru Ru Ru Ru Ru Ru Ru Ru Ru Ru Ru Ru Ru Ru Ru Ru Ru Ru Ru Ru Ru Ru Ru Ru Ru Ru Ru Ru Ru Ru Ru Ru Ru Ru Ru Ru Ru Ru Ru Ru Ru Ru Ru Ru Ru Ru Ru Ru Ru Ru Ru Ru Ru Ru Ru Ru Ru Ru Ru Ru Ru Ru Ru Ru Ru Ru Ru Ru Ru Ru Ru Ru Ru Ru Ru Ru Si Si Si N N N N Si Si Si N N N N Si Si Si N N N N Si Si Si N N N N Si Si Si N N N N Si Si Si N N N N Si Si Si N N N N Si Si Si N N N N Si Si Si N N N N Si Si Si N N N N Si Si Si N N N N Si Si Si N N N N Si Si Si N N N N Si Si Si N N N N Si Si Si N N N N Si Si Si N N N N Si Si Si N N N N Si Si Si N N N N N", "lowest_form_A": [[4.95, 10.17, 0.68], [10.39, 0.82, 0.84], [9.0, 3.11, 0.68], [7.59, 5.4, 0.71], [6.31, 7.77, 0.62], [-5.88, 10.24, 0.71], [-0.46, 0.89, 0.66], [-1.81, 3.14, 0.74], [-3.13, 5.49, 0.62], [-4.51, 7.81, 0.79], [-3.19, 10.16, 0.62], [2.24, 0.79, 0.64], [0.85, 3.18, 0.82], [-0.44, 5.47, 0.64], [-1.72, 7.78, 0.71], [-0.43, 10.15, 0.68], [4.94, 0.76, 0.74], [3.58, 3.05, 0.82], [2.33, 5.48, 0.82], [1.0, 7.76, 0.66], [2.27, 10.11, 0.84], [7.61, 0.78, 0.84], [6.22, 3.07, 0.66], [4.96, 5.45, 0.64], [3.63, 7.81, 0.74], [5.56, 6.4, 21.94], [5.19, 9.4, 21.88], [2.72, 7.6, 21.95], [4.49, 7.79, 22.01], [11.28, 1.07, 21.82], [6.95, 1.43, 21.82], [2.04, 9.21, 21.82], [-1.22, 10.32, 21.88], [5.22, 1.65, 21.95], [-4.0, 11.5, 21.94], [4.5, 0.03, 22.01], [4.53, 5.0, 21.82], [0.17, 5.33, 21.82], [2.06, 1.39, 21.82], [-1.19, 2.46, 21.95], [-1.56, 5.52, 21.94], [9.54, 3.7, 21.88], [-2.23, 3.9, 22.01], [-2.26, 8.89, 21.8], [6.95, 9.22, 21.8], [8.83, 5.32, 21.8], [7.97, 1.47, 23.22], [1.5, 10.07, 23.22], [10.8, 0.17, 23.22], [9.01, 0.0, 23.22], [2.04, 6.82, 23.37], [6.61, 6.43, 23.38], [4.72, 10.33, 23.2], [1.08, 5.34, 23.28], [1.6, 2.17, 23.28], [4.08, 4.2, 23.28], [2.25, 3.9, 23.21], [-4.5, 10.58, 23.38], [-0.18, 10.26, 23.2], [4.88, 2.63, 23.37], [7.9, 9.18, 23.23], [8.38, 6.16, 23.23], [-2.76, 8.08, 23.23], [-4.51, 7.81, 23.18], [8.97, 2.83, 23.2], [-0.17, 2.26, 23.37], [-2.11, 6.41, 23.38], [3.64, 10.94, 2.86], [9.0, 1.58, 2.86], [7.66, 3.89, 2.76], [6.32, 6.27, 2.84], [4.99, 8.6, 2.73], [6.31, 10.95, 2.76], [11.74, 1.58, 2.78], [10.35, 3.92, 2.73], [9.02, 6.2, 2.75], [7.63, 8.62, 2.76], [-4.48, 10.92, 2.84], [0.92, 1.54, 2.78], [-0.49, 3.94, 2.8], [-1.82, 6.24, 2.84], [-3.11, 8.61, 2.76], [-1.8, 10.9, 2.74], [3.6, 1.51, 2.8], [2.26, 3.91, 2.82], [0.88, 6.25, 2.78], [-0.42, 8.59, 2.76], [0.9, 10.9, 2.86], [6.3, 1.57, 2.79], [4.97, 3.93, 2.78], [3.66, 6.27, 2.8], [2.26, 8.57, 2.78], [4.99, 10.14, 4.92], [10.38, 0.8, 4.92], [9.03, 3.15, 4.92], [7.68, 5.46, 4.9], [6.32, 7.82, 4.92], [7.66, 10.15, 4.9], [-0.44, 0.79, 4.92], [11.72, 3.13, 4.93], [10.37, 5.46, 4.92], [-4.5, 7.81, 4.9], [-3.14, 10.15, 4.92], [2.26, 0.78, 4.91], [0.9, 3.12, 4.92], [-0.44, 5.47, 4.9], [-1.79, 7.81, 4.9], [-0.46, 10.14, 4.91], [4.97, 0.78, 4.93], [3.63, 3.12, 4.92], [2.26, 5.48, 4.92], [0.91, 7.81, 4.92], [2.28, 10.14, 4.93], [7.66, 0.79, 4.93], [6.32, 3.13, 4.92], [4.97, 5.47, 4.91], [3.62, 7.82, 4.93], [3.63, 10.93, 7.08], [9.04, 1.58, 7.08], [7.69, 3.91, 7.06], [6.34, 6.25, 7.08], [4.96, 8.59, 7.06], [6.33, 10.93, 7.06], [11.76, 1.56, 7.09], [10.39, 3.9, 7.07], [9.04, 6.27, 7.04], [7.69, 8.58, 7.04], [-4.49, 10.93, 7.08], [0.92, 1.57, 7.09], [-0.42, 3.89, 7.09], [-1.78, 6.26, 7.07], [-3.15, 8.59, 7.02], [-1.78, 10.95, 7.06], [3.63, 1.59, 7.09], [2.27, 3.91, 7.04], [0.93, 6.24, 7.08], [-0.43, 8.6, 7.05], [0.92, 10.95, 7.07], [6.33, 1.59, 7.06], [4.97, 3.91, 7.09], [3.61, 6.24, 7.08], [2.26, 8.59, 7.05], [4.98, 10.16, 9.19], [10.4, 0.78, 9.2], [9.04, 3.13, 9.2], [7.74, 5.47, 9.15], [6.34, 7.82, 9.15], [7.64, 10.1, 9.15], [-0.4, 0.75, 9.24], [-1.72, 3.09, 9.21], [10.37, 5.48, 9.14], [-4.48, 7.81, 9.23], [-3.13, 10.13, 9.15], [2.27, 0.81, 9.16], [0.92, 3.1, 9.26], [-0.41, 5.46, 9.15], [-1.81, 7.86, 9.15], [-0.42, 10.17, 9.15], [4.99, 0.87, 9.22], [3.66, 3.15, 9.26], [2.25, 5.48, 9.25], [0.91, 7.8, 9.21], [2.28, 10.15, 9.18], [7.69, 0.82, 9.2], [6.35, 3.17, 9.24], [4.96, 5.46, 9.16], [3.57, 7.78, 9.19], [3.61, 10.94, 11.24], [9.09, 1.54, 11.26], [7.71, 4.01, 11.33], [6.37, 6.27, 11.11], [4.92, 8.48, 11.21], [6.41, 10.86, 11.32], [11.76, 1.43, 11.28], [10.52, 3.92, 11.22], [9.06, 6.2, 11.31], [7.62, 8.6, 11.31], [-4.5, 10.87, 11.11], [0.99, 1.52, 11.35], [-0.32, 3.9, 11.39], [-1.83, 6.28, 11.11], [-3.1, 8.62, 11.32], [-1.92, 11.07, 11.18], [3.6, 1.66, 11.36], [2.28, 3.9, 11.26], [0.84, 6.22, 11.37], [-0.47, 8.44, 11.23], [1.09, 11.05, 11.22], [6.46, 1.67, 11.28], [4.99, 4.0, 11.35], [3.56, 6.17, 11.37], [2.19, 8.65, 11.26], [5.61, 6.38, 13.28], [5.27, 9.54, 13.31], [2.84, 7.55, 13.34], [4.61, 7.88, 13.35], [11.27, 1.22, 13.32], [6.79, 1.41, 13.33], [2.1, 9.1, 13.33], [-1.29, 10.17, 13.54], [5.09, 1.58, 13.33], [-4.09, 11.46, 13.29], [-2.3, 11.6, 13.36], [4.49, 5.02, 13.22], [0.13, 5.3, 13.23], [2.07, 1.4, 13.23], [-1.24, 2.62, 13.33], [-1.61, 5.61, 13.3], [9.36, 3.72, 13.31], [11.12, 3.99, 13.36], [-2.3, 8.83, 13.32], [6.99, 9.38, 13.22], [8.65, 5.29, 13.22], [7.89, 1.39, 14.63], [1.56, 10.06, 14.64], [10.73, 0.26, 14.62], [8.98, -0.0, 14.55], [2.25, 6.7, 14.73], [6.52, 6.37, 14.74], [4.72, 10.37, 14.71], [1.18, 5.3, 14.63], [1.54, 2.3, 14.62], [3.96, 4.12, 14.62], [2.23, 3.91, 14.53], [-4.55, 10.66, 14.75], [-0.2, 10.22, 14.83], [4.64, 2.5, 14.74], [7.96, 9.25, 14.65], [8.24, 6.2, 14.65], [-2.82, 7.98, 14.69], [-4.57, 7.8, 14.62], [8.92, 2.83, 14.71], [-0.2, 2.52, 14.73], [-2.08, 6.41, 14.76], [5.51, 6.38, 16.15], [5.2, 9.44, 16.12], [2.72, 7.61, 16.15], [4.48, 7.82, 16.11], [11.24, 1.06, 16.11], [6.95, 1.43, 16.12], [2.02, 9.23, 16.13], [-1.23, 10.27, 16.21], [5.2, 1.62, 16.15], [-4.03, 11.53, 16.15], [4.49, 0.0, 16.14], [4.48, 4.94, 16.1], [0.2, 5.35, 16.1], [2.0, 1.44, 16.1], [-1.23, 2.47, 16.14], [-1.56, 5.51, 16.15], [9.48, 3.71, 16.12], [11.24, 3.9, 16.12], [-2.29, 8.85, 16.14], [6.96, 9.25, 16.1], [8.76, 5.32, 16.1], [7.95, 1.42, 17.54], [1.53, 10.09, 17.55], [10.75, 0.2, 17.54], [8.99, 0.0, 17.53], [2.22, 6.77, 17.59], [6.51, 6.36, 17.58], [4.72, 10.29, 17.56], [1.19, 5.33, 17.54], [1.52, 2.29, 17.54], [3.99, 4.09, 17.54], [2.23, 3.9, 17.53], [-4.54, 10.68, 17.59], [-0.23, 10.26, 17.61], [4.72, 2.48, 17.59], [7.95, 9.24, 17.53], [8.27, 6.19, 17.53], [-2.78, 7.99, 17.56], [-4.53, 7.8, 17.54], [8.98, 2.86, 17.56], [-0.24, 2.46, 17.58], [-2.04, 6.38, 17.59], [5.54, 6.38, 19.02], [5.21, 9.42, 18.99], [2.74, 7.61, 19.03], [4.5, 7.8, 19.03], [11.28, 1.03, 18.98], [6.97, 1.45, 18.99], [2.01, 9.22, 18.99], [-1.23, 10.28, 19.03], [5.21, 1.62, 19.03], [-4.03, 11.52, 19.03], [4.49, 0.0, 19.04], [4.51, 4.94, 18.99], [0.21, 5.35, 18.99], [2.0, 1.42, 18.98], [-1.22, 2.47, 19.03], [-1.55, 5.52, 19.03], [9.5, 3.71, 18.99], [-2.26, 3.9, 19.03], [-2.26, 8.84, 18.99], [6.97, 9.25, 18.97], [8.76, 5.32, 18.97], [7.97, 1.44, 20.41], [1.53, 10.09, 20.41], [10.77, 0.18, 20.41], [9.01, 0.0, 20.44], [2.24, 6.76, 20.47], [6.53, 6.37, 20.46], [4.73, 10.28, 20.42], [1.2, 5.33, 20.42], [1.53, 2.29, 20.42], [4.0, 4.1, 20.42], [2.25, 3.9, 20.44], [-4.52, 10.67, 20.47], [-0.23, 10.28, 20.44], [4.73, 2.49, 20.48], [7.97, 9.23, 20.4], [8.29, 6.19, 20.4], [-2.76, 7.99, 20.41], [-4.52, 7.8, 20.42], [9.01, 2.87, 20.42], [-0.22, 2.46, 20.47], [-2.04, 6.38, 20.47], [6.38, -1.52, 12.1]], "top_of_the_easiest_route_A": [[4.95, 10.17, 0.68], [10.39, 0.82, 0.84], [9.0, 3.11, 0.68], [7.59, 5.4, 0.71], [6.31, 7.77, 0.62], [-5.88, 10.24, 0.71], [-0.46, 0.89, 0.66], [-1.81, 3.14, 0.74], [-3.13, 5.49, 0.62], [-4.51, 7.81, 0.79], [-3.19, 10.16, 0.62], [2.24, 0.79, 0.64], [0.85, 3.18, 0.82], [-0.44, 5.47, 0.64], [-1.72, 7.78, 0.71], [-0.43, 10.15, 0.68], [4.94, 0.76, 0.74], [3.58, 3.05, 0.82], [2.33, 5.48, 0.82], [1.0, 7.76, 0.66], [2.27, 10.11, 0.84], [7.61, 0.78, 0.84], [6.22, 3.07, 0.66], [4.96, 5.45, 0.64], [3.63, 7.81, 0.74], [5.56, 6.4, 21.94], [5.19, 9.4, 21.88], [2.72, 7.6, 21.95], [4.49, 7.79, 22.01], [11.28, 1.07, 21.82], [6.95, 1.43, 21.82], [2.04, 9.21, 21.82], [-1.22, 10.32, 21.88], [5.22, 1.65, 21.95], [-4.0, 11.5, 21.94], [4.5, 0.03, 22.01], [4.53, 5.0, 21.82], [0.17, 5.33, 21.82], [2.06, 1.39, 21.82], [-1.19, 2.46, 21.95], [-1.56, 5.52, 21.94], [9.54, 3.7, 21.88], [-2.23, 3.9, 22.01], [-2.26, 8.89, 21.8], [6.95, 9.22, 21.8], [8.83, 5.32, 21.8], [7.97, 1.47, 23.22], [1.5, 10.07, 23.22], [10.8, 0.17, 23.22], [9.01, 0.0, 23.22], [2.04, 6.82, 23.37], [6.61, 6.43, 23.38], [4.72, 10.33, 23.2], [1.08, 5.34, 23.28], [1.6, 2.17, 23.28], [4.08, 4.2, 23.28], [2.25, 3.9, 23.21], [-4.5, 10.58, 23.38], [-0.18, 10.26, 23.2], [4.88, 2.63, 23.37], [7.9, 9.18, 23.23], [8.38, 6.16, 23.23], [-2.76, 8.08, 23.23], [-4.51, 7.81, 23.18], [8.97, 2.83, 23.2], [-0.17, 2.26, 23.37], [-2.11, 6.41, 23.38], [3.64, 10.95, 2.86], [9.0, 1.59, 2.86], [7.65, 3.89, 2.76], [6.32, 6.27, 2.84], [4.99, 8.61, 2.73], [6.3, 10.95, 2.76], [11.74, 1.58, 2.79], [10.34, 3.93, 2.74], [9.02, 6.21, 2.76], [7.63, 8.62, 2.75], [-4.48, 10.92, 2.84], [0.92, 1.55, 2.78], [-0.49, 3.95, 2.8], [-1.82, 6.24, 2.84], [-3.11, 8.61, 2.76], [-1.8, 10.91, 2.74], [3.6, 1.51, 2.81], [2.25, 3.91, 2.82], [0.88, 6.25, 2.78], [-0.43, 8.59, 2.76], [0.9, 10.91, 2.86], [6.29, 1.58, 2.79], [4.97, 3.93, 2.78], [3.66, 6.27, 2.8], [2.26, 8.57, 2.78], [4.98, 10.15, 4.91], [10.37, 0.81, 4.93], [9.02, 3.16, 4.92], [7.68, 5.46, 4.9], [6.31, 7.83, 4.9], [7.66, 10.16, 4.9], [-0.45, 0.79, 4.92], [11.71, 3.14, 4.93], [10.36, 5.46, 4.93], [-4.5, 7.82, 4.9], [-3.14, 10.16, 4.92], [2.26, 0.79, 4.92], [0.89, 3.13, 4.93], [-0.45, 5.49, 4.91], [-1.8, 7.82, 4.91], [-0.47, 10.15, 4.92], [4.96, 0.78, 4.93], [3.62, 3.13, 4.91], [2.26, 5.49, 4.92], [0.9, 7.82, 4.92], [2.26, 10.15, 4.92], [7.65, 0.79, 4.93], [6.32, 3.13, 4.93], [4.97, 5.47, 4.92], [3.62, 7.83, 4.92], [3.61, 10.95, 7.07], [9.03, 1.59, 7.09], [7.68, 3.91, 7.08], [6.34, 6.26, 7.07], [4.96, 8.61, 7.05], [6.31, 10.94, 7.05], [11.75, 1.57, 7.08], [10.39, 3.9, 7.08], [9.04, 6.27, 7.05], [7.69, 8.59, 7.04], [-4.5, 10.94, 7.08], [0.91, 1.58, 7.07], [-0.43, 3.91, 7.07], [-1.78, 6.27, 7.09], [-3.16, 8.6, 7.05], [-1.79, 10.96, 7.07], [3.62, 1.6, 7.09], [2.26, 3.92, 7.05], [0.9, 6.27, 7.08], [-0.45, 8.62, 7.07], [0.9, 10.96, 7.08], [6.32, 1.6, 7.09], [4.96, 3.91, 7.08], [3.6, 6.26, 7.06], [2.23, 8.61, 7.06], [4.95, 10.17, 9.18], [10.38, 0.8, 9.2], [9.04, 3.14, 9.22], [7.74, 5.48, 9.15], [6.34, 7.84, 9.13], [7.63, 10.11, 9.14], [-0.44, 0.74, 9.22], [-1.7, 3.1, 9.2], [10.38, 5.48, 9.16], [-4.49, 7.82, 9.24], [-3.14, 10.15, 9.16], [2.26, 0.79, 9.14], [0.95, 3.1, 9.27], [-0.39, 5.47, 9.18], [-1.81, 7.88, 9.16], [-0.44, 10.18, 9.22], [4.97, 0.88, 9.22], [3.63, 3.18, 9.24], [2.23, 5.49, 9.17], [0.87, 7.83, 9.25], [2.24, 10.19, 9.2], [7.67, 0.83, 9.22], [6.35, 3.18, 9.25], [4.97, 5.48, 9.14], [3.56, 7.85, 9.14], [3.56, 10.97, 11.24], [9.05, 1.54, 11.27], [7.7, 4.03, 11.35], [6.38, 6.3, 11.11], [4.9, 8.51, 11.19], [6.36, 10.84, 11.3], [11.74, 1.42, 11.28], [10.6, 3.92, 11.23], [9.08, 6.2, 11.31], [7.61, 8.61, 11.31], [-4.52, 10.87, 11.12], [0.93, 1.42, 11.33], [-0.21, 3.95, 11.47], [-1.79, 6.29, 11.12], [-3.1, 8.64, 11.32], [-1.89, 11.1, 11.24], [3.55, 1.75, 11.45], [2.62, 4.33, 12.24], [0.89, 6.27, 11.41], [-0.52, 8.57, 11.34], [0.94, 11.02, 11.26], [6.43, 1.66, 11.3], [5.04, 4.08, 11.32], [3.56, 6.31, 11.14], [2.15, 8.7, 11.28], [5.58, 6.31, 13.27], [5.26, 9.47, 13.31], [2.79, 7.53, 13.31], [4.57, 7.8, 13.3], [11.3, 1.2, 13.32], [6.79, 1.38, 13.33], [2.13, 9.11, 13.33], [-1.17, 10.12, 13.3], [5.08, 1.5, 13.35], [-4.06, 11.41, 13.29], [-2.27, 11.52, 13.37], [4.51, 4.9, 13.32], [0.11, 5.3, 13.26], [2.09, 1.34, 13.25], [-1.22, 2.61, 13.31], [-1.62, 5.57, 13.29], [9.35, 3.69, 13.29], [11.11, 3.96, 13.37], [-2.18, 8.74, 13.24], [6.97, 9.32, 13.24], [8.65, 5.26, 13.21], [7.9, 1.37, 14.63], [1.58, 10.05, 14.63], [10.76, 0.23, 14.62], [9.0, -0.01, 14.55], [2.24, 6.69, 14.73], [6.52, 6.34, 14.73], [4.72, 10.33, 14.7], [1.16, 5.3, 14.65], [1.54, 2.24, 14.63], [4.03, 4.03, 14.72], [2.25, 3.88, 14.49], [-4.53, 10.61, 14.76], [-0.17, 10.2, 14.71], [4.65, 2.42, 14.78], [7.97, 9.21, 14.64], [8.25, 6.17, 14.62], [-2.78, 7.95, 14.65], [-4.54, 7.77, 14.58], [8.91, 2.81, 14.7], [-0.19, 2.5, 14.72], [-2.08, 6.37, 14.76], [5.52, 6.36, 16.14], [5.21, 9.41, 16.12], [2.73, 7.6, 16.14], [4.49, 7.79, 16.1], [11.26, 1.03, 16.11], [6.96, 1.4, 16.13], [2.03, 9.22, 16.12], [-1.21, 10.24, 16.12], [5.22, 1.57, 16.18], [-4.02, 11.5, 16.15], [4.5, -0.04, 16.13], [4.51, 4.91, 16.14], [0.21, 5.32, 16.12], [2.0, 1.4, 16.11], [-1.22, 2.45, 16.14], [-1.56, 5.49, 16.15], [9.48, 3.69, 16.11], [11.25, 3.87, 16.11], [-2.26, 8.82, 16.1], [6.97, 9.22, 16.1], [8.76, 5.31, 16.08], [7.96, 1.41, 17.55], [1.53, 10.08, 17.54], [10.76, 0.18, 17.54], [9.01, -0.02, 17.54], [2.23, 6.75, 17.58], [6.52, 6.35, 17.58], [4.73, 10.28, 17.55], [1.2, 5.32, 17.55], [1.52, 2.27, 17.54], [4.0, 4.07, 17.58], [2.24, 3.88, 17.51], [-4.53, 10.66, 17.59], [-0.23, 10.24, 17.56], [4.73, 2.46, 17.6], [7.96, 9.22, 17.53], [8.29, 6.18, 17.52], [-2.76, 7.98, 17.54], [-4.52, 7.79, 17.52], [8.99, 2.85, 17.56], [-0.23, 2.44, 17.58], [-2.03, 6.36, 17.59], [5.54, 6.37, 19.02], [5.21, 9.41, 18.99], [2.74, 7.61, 19.03], [4.5, 7.79, 19.03], [11.28, 1.02, 18.98], [6.98, 1.44, 18.99], [2.01, 9.21, 18.98], [-1.22, 10.27, 18.99], [5.22, 1.6, 19.04], [-4.02, 11.51, 19.03], [4.5, -0.01, 19.04], [4.51, 4.93, 19.0], [0.22, 5.34, 18.99], [2.01, 1.41, 18.99], [-1.22, 2.46, 19.03], [-1.54, 5.51, 19.03], [9.51, 3.7, 18.99], [-2.26, 3.89, 19.03], [-2.25, 8.83, 18.97], [6.98, 9.24, 18.97], [8.77, 5.32, 18.96], [7.98, 1.43, 20.41], [1.53, 10.09, 20.41], [10.77, 0.18, 20.41], [9.01, -0.0, 20.44], [2.24, 6.76, 20.47], [6.54, 6.37, 20.46], [4.73, 10.27, 20.42], [1.21, 5.33, 20.42], [1.53, 2.28, 20.42], [4.01, 4.09, 20.43], [2.25, 3.9, 20.44], [-4.52, 10.66, 20.47], [-0.23, 10.27, 20.42], [4.73, 2.48, 20.48], [7.97, 9.23, 20.4], [8.29, 6.19, 20.4], [-2.76, 7.99, 20.4], [-4.51, 7.8, 20.42], [9.02, 2.86, 20.42], [-0.22, 2.46, 20.47], [-2.03, 6.38, 20.47], [2.0, 3.08, 10.98]]}, "run_times": ["search for forms and paths on the learned potential PET-MAD, 22 runs (96 to 319 atoms): 2 to 10,559 s each on 8 vCPUs (AMD EPYC, Intel Xeon).", "search for forms and paths on the learned potential PET-MAD (319 atoms): 15,831 s on 16 vCPUs (Intel Xeon).", "r²SCAN relaxations of forms, paths and saddles in the DFT code, 51 runs (318 to 319 atoms): 201 to 3,968 s each on 16 vCPUs (AMD EPYC, AMD EPYC 9755, Intel Xeon, Intel Xeon 6975P-C).", "r²SCAN single point, with a search for lower electronic states, in the DFT code, 12 runs (318 to 319 atoms): 100 to 189 s each on one H100.", "PBEsol stresses of the perfect crystal, for its lattice, in the DFT code (2 atoms): 13 s on 16 vCPUs (AMD EPYC).", "PBEsol single point, with a search for lower electronic states, in the DFT code, 3 runs (318 to 319 atoms): 57 to 59 s each on one H100.", "RPBE stresses of the perfect crystal, for its lattice, in the DFT code (2 atoms): 13 s on 16 vCPUs (AMD EPYC).", "RPBE single point, with a search for lower electronic states, in the DFT code, 3 runs (318 to 319 atoms): 56 to 69 s each on one H100.", "r²SCAN single point, with a search for lower electronic states, in the DFT code (318 atoms): 100 s on one H200.", "PBEsol single point, with a search for lower electronic states, in the DFT code (318 atoms): 60 s on one H200.", "RPBE single point, with a search for lower electronic states, in the DFT code (318 atoms): 60 s on one H200.", "r²SCAN relaxations of forms, paths and saddles in the DFT code, 5 runs (96 to 97 atoms): 153 to 1,008 s each on 8 vCPUs (AMD EPYC).", "r²SCAN single point, with a search for lower electronic states, in the DFT code, 4 runs (96 to 97 atoms): 584 to 807 s each on 8 vCPUs (AMD EPYC).", "PBEsol single point, with a search for lower electronic states, in the DFT code, 4 runs (96 to 97 atoms): 351 to 420 s each on 8 vCPUs (AMD EPYC).", "RPBE single point, with a search for lower electronic states, in the DFT code, 4 runs (96 to 97 atoms): 338 to 365 s each on 8 vCPUs (AMD EPYC)."]}